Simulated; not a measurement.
{"material": "P6₃/mmc InGaO₃(0001) on C2/m MgV₂O₆(10-1)", "family": "junctions of semiconductors and insulators", "design": {"substrate": "MgV2O6", "film": "InGaO3", "fit": 1}, "method": "One abrupt interface between two stoichiometric slabs in vacuum, at 0 K, with the film strained to the substrate. Indices are on the axes of each space group's standard setting. Each crystal was relaxed beforehand in r²SCAN+rVV10 in VASP. The learned potential PET-MAD ranked its faces and endings, and with D3 chose the arrangement, and but for magnetic metals and some other magnets set the film's thinning and inner displacements and each slab's far face, which DFT holds as they are. r²SCAN+rVV10 in our DFT code (PAW, 480 eV, dipole correction) relaxed up to 6 Å on each side of the interface, and the same atoms of each slab alone, for up to three pairs of endings. The values are those of the pair with the highest work of separation less the cost of its two cuts, which is the potential's. Band edges are those of the unstrained bulk crystals in HSE06, plus any spin–orbit shift from r²SCAN in VASP, lined up by the atoms' potentials in each slab's middle, and followed to the interface along any field there.", "check_against_measurements": {"summary": "The valence offsets were compared with published measurements on 103 pairs, whatever face was measured, and the conduction offsets on 40, many of them derived from measured gaps. They were 0.91 and 0.93 eV off (root mean square). Half of the valence offsets were within 0.38 eV, but 19 missed by over 1 eV, and the worst by 3.9 eV. Sorted afterwards, those with a face that is said to be made neutral by a partly filled plane, or with a warning of a field, did no better than predicting no change, and those with a gap of over 6 eV were about 1.2 eV off. The work and the dipole are unchecked. About a fifth of the library was added after this comparison: most of its magnets, ordered alloys and semimetals, every crystal of over 24 atoms, and those with Pr, Nd or a noble gas.", "properties": {"valence offset": {"bar": "missed, with a mean error in a change of 0.92 eV, against a bar of 0.35 and 1.76 for predicting no change", "least_change_taken_as_resolved": "0.95 eV"}, "conduction offset": {"bar": "missed, with a mean error in a change of 0.70 eV, against a bar of 0.35 and 1.42 for predicting no change", "least_change_taken_as_resolved": "0.95 eV"}}}, "known_limit": "Our DFT code often warns that a k-mesh, which is shifted off Γ, lacks the crystal's symmetry. For 107 bulk crystals with that warning, the HSE06 gaps were within 0.1 eV of VASP's. Its effect on the slabs is untested.", "warnings": ["InGaO₃'s bare levels, and so the dipole, are those of its partly filled plane, and may be far from a real surface's.", "Nothing tests whether the two crystals would react, or whether this interface could be grown. Other faces, endings or oxygen contents can give very different values."], "caution": "Some of these results are doubtful; see the notes after them.", "substrate": {"formula": "MgV2O6", "space_group": "C2/m", "lattice_lengths_A": [9.242, 3.469, 6.634], "face": "(10-1)", "cells_in_the_ending": 1, "outer_planes_before_relaxing": "O, O at 0.4 Å, MgVO at 1.0 Å, VO at 1.4 Å", "hse06_gap_eV": 3.98, "r2scan_rvv10_gap_without_spin_orbit_coupling_eV": 2.85, "spin_orbit_coupling_included": false, "bare_ionisation_energy_eV": 8.59, "bare_electron_affinity_eV": 4.61}, "film": {"formula": "InGaO3", "space_group": "P6_3/mmc", "lattice_lengths_A": [3.322, 3.322, 12.027], "face": "(0001)", "cells_in_the_ending": 2, "outer_planes_before_relaxing": "GaO, O₂ at 2.0 Å", "note": "The lattice lengths are the unstrained crystal's, and the bare levels the strained film's.", "hse06_gap_eV": 3.3, "r2scan_rvv10_gap_without_spin_orbit_coupling_eV": 2.19, "spin_orbit_coupling_included": true, "bare_ionisation_energy_eV": 8.94, "bare_electron_affinity_eV": 5.65}, "fit": "6 cells of InGaO₃(0001) on 2 of MgV₂O₆(10-1), with [2-1-10] along [010], in 62.2 Å² and 198 atoms; the film is strained by +4.4% and +3.8% in the plane and −3.8% along its normal", "values": {"valence_offset_eV": -0.07, "conduction_offset_eV": -0.76, "work_of_separation_J_per_m2": 1.07, "shortest_distance_across_A": 1.92, "interface_dipole_eV": 0.28, "alignment": "between types I and II, as the two valence edges are nearly level"}, "standard_errors": {}, "definitions": {"valence_offset_eV": "The film's valence edge less the substrate's.", "conduction_offset_eV": "The film's conduction edge less the substrate's.", "work_of_separation_J_per_m2": "The energy to part the interface into two relaxed slabs, with the film still strained.", "shortest_distance_across_A": "The shortest distance between an atom of the substrate and one of the film.", "interface_dipole_eV": "How far joining raises the film's levels against the substrate's, from where a common vacuum level puts them."}, "search": ["the learned potential PET-MAD, with D3's dispersion, relaxed 32 placings, and has a work of separation of 1.05 J/m² for this one", "MgV₂O₆ ends, before relaxing and in one cell of its face, in O, O at 0.4 Å, MgVO at 1.0 Å, VO at 1.4 Å", "InGaO₃(0001) is made neutral by a partly filled outer plane, and ends, before relaxing and in 2 cells of its face, in GaO, O₂ at 2.0 Å"], "other_endings": [], "bonding": "shortest distance across 1.92 Å (Ga–O, the film's atom first); contacts within 1.17 times their covalent radii and 0.7 Å of both atoms' shortest: Ga–O 3.2 per nm² at 1.92–1.96 Å, O–Mg 3.2 per nm² at 1.99–2.00 Å, O–V 1.6 per nm² at 2.11 Å", "structure": {"cell_A": [[3.469, 0.0, 0.0], [0.0, 17.921, 0.0], [0.0, 0.0, 50.4]], "symbols": "O O O V Mg V O O O O O O V Mg V O O O O O O V Mg V O O O O O O V Mg V O O O O O O V Mg V O O O O O O V Mg V O O O O O O V Mg V O O O O O O V Mg V O O O O O O V Mg V O O O O O O V Mg V O O O O O O V Mg V O O O O O O V Mg V O O O Ga O O O In In O O Ga O Ga O O O In In O O Ga O Ga O O O In In O O O Ga Ga O O O In In O O Ga O Ga O O O In In O O Ga O Ga O O O In In O O O Ga Ga O O O In In O O Ga O Ga O O O In In O O Ga O Ga O O O In In O O O Ga", "substrate_atoms": 108, "positions_from_the_learned_potential_A": [[0.0, 6.07, 6.73], [1.74, 4.07, 6.86], [0.0, 8.69, 7.39], [3.47, 4.0, 7.44], [1.73, 1.04, 7.8], [0.0, 7.11, 7.99], [0.0, 2.28, 7.64], [1.74, 6.94, 8.59], [3.47, 4.63, 8.96], [1.74, 0.6, 9.75], [3.47, 7.43, 10.11], [1.73, 3.07, 10.69], [1.73, 7.24, 10.68], [3.46, 4.36, 10.93], [1.73, 1.48, 11.16], [1.73, 5.65, 11.18], [3.47, 1.28, 11.73], [1.73, 8.16, 12.09], [3.47, 3.92, 12.89], [1.73, 1.83, 13.25], [-0.0, 6.44, 13.78], [0.0, 1.66, 13.82], [1.73, 7.73, 14.06], [-0.0, 4.85, 14.29], [0.0, 0.06, 14.33], [1.73, 4.68, 14.86], [0.0, 2.59, 15.22], [1.73, 7.31, 16.03], [0.0, 5.23, 16.39], [1.73, 0.88, 16.92], [1.73, 5.06, 16.96], [0.0, 2.17, 17.19], [1.73, 8.24, 17.42], [1.73, 3.46, 17.47], [3.47, 8.07, 18.0], [1.73, 5.99, 18.35], [3.47, 1.75, 19.16], [1.74, 8.59, 19.53], [3.43, 4.25, 20.06], [0.01, 8.39, 20.1], [1.71, 5.51, 20.33], [3.43, 2.66, 20.57], [3.46, 6.8, 20.59], [1.69, 2.49, 21.13], [3.39, 0.43, 21.47], [1.65, 5.11, 22.31], [3.41, 3.03, 22.67], [1.84, 7.52, 23.45], [1.68, 2.94, 23.27], [3.25, 0.13, 23.48], [1.66, 5.84, 23.81], [1.6, 1.36, 23.85], [0.04, 5.85, 24.42], [1.76, 3.9, 24.59], [0.0, 15.03, 6.73], [1.74, 13.03, 6.86], [0.0, 17.65, 7.39], [3.47, 12.96, 7.44], [1.73, 10.0, 7.8], [0.0, 16.07, 7.99], [0.0, 11.24, 7.64], [1.74, 15.9, 8.59], [3.47, 13.59, 8.96], [1.74, 9.56, 9.75], [3.47, 16.39, 10.11], [1.73, 12.03, 10.69], [1.73, 16.2, 10.68], [3.46, 13.32, 10.93], [1.73, 10.44, 11.16], [1.73, 14.61, 11.18], [3.47, 10.24, 11.73], [1.73, 17.12, 12.09], [3.47, 12.88, 12.89], [1.73, 10.79, 13.25], [-0.0, 15.4, 13.78], [-0.0, 10.62, 13.82], [1.73, 16.69, 14.06], [-0.0, 13.81, 14.29], [-0.0, 9.02, 14.33], [1.73, 13.64, 14.86], [0.0, 11.55, 15.22], [1.73, 16.27, 16.03], [0.0, 14.19, 16.39], [1.73, 9.84, 16.92], [1.73, 14.02, 16.96], [-0.0, 11.13, 17.19], [1.73, 17.2, 17.42], [1.73, 12.42, 17.47], [3.47, 17.03, 18.0], [1.73, 14.95, 18.35], [3.47, 10.71, 19.16], [1.71, 17.59, 19.51], [0.04, 13.2, 20.06], [3.44, 17.43, 20.09], [1.74, 14.54, 20.32], [0.08, 11.62, 20.56], [3.42, 15.83, 20.57], [1.83, 11.43, 21.15], [0.06, 9.28, 21.5], [1.46, 14.19, 22.26], [0.15, 11.95, 22.71], [1.41, 16.77, 23.18], [1.92, 11.66, 23.26], [0.13, 8.68, 23.47], [1.3, 15.16, 23.59], [1.89, 10.06, 23.58], [3.03, 14.92, 24.04], [2.2, 12.32, 24.8], [1.01, 6.35, 43.04], [2.74, 6.3, 43.67], [2.75, 3.65, 41.1], [1.02, 6.57, 41.24], [1.01, 2.69, 40.21], [2.75, 5.57, 40.1], [1.01, 4.66, 39.16], [2.75, 7.58, 39.22], [1.01, 4.62, 37.28], [1.01, 2.63, 37.28], [2.75, 7.61, 37.28], [2.75, 5.61, 37.28], [1.01, 4.62, 35.36], [2.75, 7.61, 35.36], [1.01, 2.63, 34.38], [2.75, 5.62, 34.38], [2.75, 3.63, 33.4], [1.01, 6.61, 33.4], [2.75, 3.63, 31.49], [1.01, 2.64, 31.49], [1.01, 6.62, 31.49], [2.75, 5.62, 31.49], [2.75, 3.54, 29.53], [0.93, 6.61, 29.57], [1.01, 2.74, 28.54], [2.68, 5.62, 28.41], [0.96, 4.67, 27.62], [2.47, 7.81, 27.56], [3.25, 17.72, 25.44], [2.0, 9.12, 26.2], [1.01, 12.32, 43.04], [2.74, 12.27, 43.67], [2.75, 9.62, 41.1], [1.02, 12.55, 41.24], [1.01, 8.67, 40.21], [2.75, 11.55, 40.1], [1.01, 10.64, 39.16], [2.75, 13.55, 39.22], [1.01, 10.59, 37.28], [1.01, 8.6, 37.28], [2.75, 13.58, 37.28], [2.75, 11.59, 37.28], [1.01, 10.6, 35.36], [2.75, 13.58, 35.36], [1.01, 8.6, 34.38], [2.75, 11.59, 34.38], [2.75, 9.6, 33.4], [1.01, 12.59, 33.4], [2.75, 9.6, 31.49], [1.01, 8.61, 31.49], [1.01, 12.59, 31.49], [2.75, 11.6, 31.49], [2.79, 9.66, 29.62], [1.07, 12.57, 29.52], [0.94, 8.58, 28.82], [2.83, 11.59, 28.58], [1.39, 10.45, 27.48], [2.89, 13.57, 27.56], [0.24, 9.03, 25.43], [2.93, 13.86, 25.7], [1.01, 0.37, 43.04], [2.74, 0.33, 43.67], [2.75, 15.6, 41.1], [1.02, 0.6, 41.24], [1.01, 14.64, 40.21], [2.75, 17.52, 40.1], [1.01, 16.61, 39.16], [2.75, 1.6, 39.22], [1.01, 16.57, 37.28], [1.01, 14.57, 37.28], [2.75, 1.63, 37.28], [2.75, 17.56, 37.28], [1.01, 16.57, 35.36], [2.75, 1.64, 35.36], [1.01, 14.58, 34.38], [2.75, 17.56, 34.38], [2.75, 15.57, 33.4], [1.01, 0.64, 33.4], [2.75, 15.58, 31.49], [1.01, 14.58, 31.49], [1.01, 0.64, 31.49], [2.75, 17.57, 31.49], [2.81, 15.54, 29.56], [0.94, 0.72, 29.62], [1.11, 14.64, 28.52], [2.75, 17.61, 28.79], [1.15, 16.7, 27.66], [2.15, 1.37, 27.38], [1.21, 14.59, 25.6], [1.49, 0.04, 26.19]], "relaxed_positions_A": [[0.0, 6.07, 6.73], [1.74, 4.07, 6.86], [0.0, 8.69, 7.39], [3.47, 4.0, 7.44], [1.73, 1.04, 7.8], [0.0, 7.11, 7.99], [0.0, 2.28, 7.64], [1.74, 6.94, 8.59], [3.47, 4.63, 8.96], [1.74, 0.6, 9.75], [3.47, 7.43, 10.11], [1.73, 3.07, 10.69], [1.73, 7.24, 10.68], [3.46, 4.36, 10.93], [1.73, 1.48, 11.16], [1.73, 5.65, 11.18], [3.47, 1.28, 11.73], [1.73, 8.16, 12.09], [3.47, 3.92, 12.89], [1.73, 1.83, 13.25], [0.0, 6.44, 13.78], [0.0, 1.66, 13.82], [1.73, 7.73, 14.06], [0.0, 4.85, 14.29], [0.0, 0.06, 14.33], [1.73, 4.68, 14.86], [0.0, 2.59, 15.22], [1.73, 7.31, 16.03], [0.0, 5.23, 16.39], [1.73, 0.88, 16.92], [1.73, 5.06, 16.96], [0.0, 2.17, 17.19], [1.73, 8.24, 17.42], [1.73, 3.46, 17.47], [3.47, 8.07, 18.0], [1.73, 5.99, 18.35], [3.47, 1.75, 19.16], [1.74, 8.59, 19.53], [3.43, 4.24, 20.06], [0.01, 8.39, 20.09], [1.71, 5.51, 20.32], [3.43, 2.65, 20.57], [3.46, 6.81, 20.6], [1.69, 2.5, 21.14], [3.4, 0.44, 21.47], [1.66, 5.11, 22.3], [3.41, 3.01, 22.68], [1.84, 7.51, 23.44], [1.68, 2.91, 23.27], [3.25, 0.11, 23.45], [1.67, 5.84, 23.8], [1.6, 1.32, 23.88], [0.04, 5.85, 24.41], [1.75, 3.89, 24.59], [0.0, 15.03, 6.73], [1.74, 13.03, 6.86], [0.0, 17.65, 7.39], [3.47, 12.96, 7.44], [1.73, 10.0, 7.8], [0.0, 16.07, 7.99], [0.0, 11.24, 7.64], [1.74, 15.9, 8.59], [3.47, 13.59, 8.96], [1.74, 9.56, 9.75], [3.47, 16.39, 10.11], [1.73, 12.03, 10.69], [1.73, 16.2, 10.68], [3.46, 13.32, 10.93], [1.73, 10.44, 11.16], [1.73, 14.61, 11.18], [3.47, 10.24, 11.73], [1.73, 17.12, 12.09], [3.47, 12.88, 12.89], [1.73, 10.79, 13.25], [0.0, 15.4, 13.78], [0.0, 10.62, 13.82], [1.73, 16.69, 14.06], [0.0, 13.81, 14.29], [0.0, 9.02, 14.33], [1.73, 13.64, 14.86], [0.0, 11.55, 15.22], [1.73, 16.27, 16.03], [0.0, 14.19, 16.39], [1.73, 9.84, 16.92], [1.73, 14.02, 16.96], [0.0, 11.13, 17.19], [1.73, 17.2, 17.42], [1.73, 12.42, 17.47], [3.47, 17.03, 18.0], [1.73, 14.95, 18.35], [3.47, 10.71, 19.16], [1.71, 17.59, 19.51], [0.04, 13.2, 20.06], [3.44, 17.42, 20.08], [1.74, 14.54, 20.31], [0.08, 11.62, 20.56], [3.42, 15.83, 20.58], [1.83, 11.44, 21.16], [0.06, 9.29, 21.49], [1.47, 14.17, 22.25], [0.15, 11.94, 22.71], [1.42, 16.75, 23.16], [1.9, 11.64, 23.25], [0.12, 8.67, 23.44], [1.32, 15.15, 23.58], [1.88, 10.04, 23.59], [3.05, 14.91, 24.03], [2.19, 12.33, 24.78], [1.01, 6.35, 43.0], [2.74, 6.3, 43.63], [2.75, 3.65, 41.06], [1.02, 6.57, 41.2], [1.01, 2.69, 40.17], [2.75, 5.57, 40.06], [1.01, 4.66, 39.12], [2.75, 7.57, 39.18], [1.01, 4.62, 37.24], [1.01, 2.63, 37.24], [2.75, 7.61, 37.24], [2.75, 5.61, 37.24], [1.01, 4.62, 35.32], [2.75, 7.61, 35.32], [1.01, 2.63, 34.34], [2.75, 5.62, 34.34], [2.75, 3.62, 33.36], [1.01, 6.61, 33.36], [2.75, 3.63, 31.45], [1.01, 2.64, 31.45], [1.01, 6.62, 31.45], [2.75, 5.62, 31.45], [2.74, 3.54, 29.5], [0.92, 6.61, 29.54], [1.01, 2.74, 28.49], [2.68, 5.62, 28.36], [0.95, 4.68, 27.58], [2.47, 7.8, 27.52], [3.26, 17.69, 25.42], [1.99, 9.12, 26.15], [1.01, 12.32, 43.0], [2.74, 12.27, 43.63], [2.75, 9.62, 41.06], [1.02, 12.55, 41.2], [1.01, 8.67, 40.17], [2.75, 11.55, 40.06], [1.01, 10.64, 39.12], [2.75, 13.55, 39.18], [1.01, 10.59, 37.24], [1.01, 8.6, 37.24], [2.75, 13.58, 37.24], [2.75, 11.59, 37.24], [1.01, 10.6, 35.32], [2.75, 13.58, 35.32], [1.01, 8.6, 34.34], [2.75, 11.59, 34.34], [2.75, 9.6, 33.36], [1.01, 12.59, 33.36], [2.75, 9.6, 31.45], [1.01, 8.61, 31.45], [1.01, 12.59, 31.45], [2.75, 11.6, 31.45], [2.79, 9.66, 29.58], [1.07, 12.56, 29.49], [0.94, 8.58, 28.77], [2.83, 11.59, 28.54], [1.38, 10.44, 27.45], [2.9, 13.55, 27.54], [0.24, 9.01, 25.41], [2.94, 13.86, 25.68], [1.01, 0.37, 43.0], [2.74, 0.33, 43.63], [2.75, 15.6, 41.06], [1.02, 0.6, 41.2], [1.01, 14.64, 40.17], [2.75, 17.52, 40.06], [1.01, 16.61, 39.12], [2.75, 1.6, 39.18], [1.01, 16.57, 37.24], [1.01, 14.57, 37.24], [2.75, 1.63, 37.24], [2.75, 17.56, 37.24], [1.01, 16.57, 35.32], [2.75, 1.64, 35.32], [1.01, 14.58, 34.34], [2.75, 17.56, 34.34], [2.75, 15.57, 33.36], [1.01, 0.64, 33.36], [2.75, 15.58, 31.45], [1.01, 14.58, 31.45], [1.01, 0.64, 31.45], [2.75, 17.57, 31.45], [2.81, 15.54, 29.53], [0.94, 0.72, 29.59], [1.11, 14.64, 28.47], [2.76, 17.61, 28.75], [1.15, 16.71, 27.63], [2.16, 1.37, 27.34], [1.22, 14.6, 25.61], [1.5, 0.05, 26.14]], "largest_force_eV_per_A": 0.063}, "notes_on_the_results": {"warnings": ["In the slab of InGaO₃, the elements' potentials have shifted from the bulk's by amounts that differ by 0.30 eV, and their mean places its edges.", "The joined cell has rearranged, moving an atom of O in InGaO₃ by 3.1 Å, and another search could end elsewhere.", "Alone, the slab of InGaO₃ has rearranged, moving an atom of O by 3.8 Å. Its bare levels are that slab's, and the work is measured against it."]}, "run_times": ["structure search with the learned potential PET-MAD and D3 (198 atoms): 480 s on 16 vCPUs (AMD EPYC).", "r²SCAN+rVV10 potentials and edges of a bulk crystal in our DFT code, 2 runs (9 to 10 atoms): 6 s each on 16 vCPUs (AMD EPYC).", "HSE06 band edges of a bulk crystal in our DFT code, 2 runs (9 to 10 atoms): 8 to 11 s each on 16 vCPUs (AMD EPYC, Intel Xeon).", "r²SCAN+rVV10 relaxation of a slab in our DFT code, 3 runs (90 to 198 atoms): 101 to 916 s each on 16 vCPUs (AMD EPYC, Intel Xeon).", "r²SCAN+rVV10 single point of a slab in our DFT code, 3 runs (90 to 198 atoms): 44 to 231 s each on 16 vCPUs (AMD EPYC)."]}